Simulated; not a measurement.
{"title": "Ordered monolayers of R–NH₂ (R = phenyl) on bare tetragonal SrTiO₃(001), SrO-ended", "method": "Plane-wave PAW DFT in VASP 6.6.1, at 0 K with no vibrations. rev-vdW-DF2 relaxed the structures, and r²SCAN+rVV10, optB88-vdW and BEEF-vdW are single points on those. The three vdW-DFs use VASP's recommended PAW datasets at 500 eV, and r²SCAN+rVV10 harder ones at 600 eV. The single points have real-space projectors, a dipole correction and on a metal a finer mesh of k-points than the relaxations. Smearing is Gaussian, of 0.15 eV on a metal and otherwise 0.03, and energies are extrapolated to none. At each density, rigid molecules with extended chains were packed from random starts, the learned potential PET-MAD-S with D3 relaxed and varied the best of those, and DFT relaxed the lowest few. The free molecule is the lowest of up to four conformers, with its chain extended. A second search on the potential began from the lowest arrangements of the heads and their protons that it had found with ethyl tails.", "known_errors": "This kind of calculation missed our marks against measured monolayers, each of which was compared at its measured density, or else at the one with the lowest energy per molecule. For 33 layers the change of work function was off by 0.5 to 0.6 eV (69 to 87%, by the functional), mostly too negative, which is about as poor as guessing one value. Only 8 of those were measured from a clean face, and there rev-vdW-DF2 was off by 0.4 eV (56%). The tilts of 22 were off by 23° (109%), mostly too large. The thicknesses of 13 were off by 18%, and the densities of 18 by 19%, both mostly too small. The energies are unchecked. A second, harder search of 55 random layers found a packing over 0.1 eV lower for 3 of them, by up to 0.3 eV (16%). It moved their changes of work function, which depend strongly on the packing, by about 0.14 eV (12%) on average, and by up to 1.6 eV. Finer k-points moved 16 layers' energies by at most 0.02 eV (0.3% on average). The layer is a perfect crystal with at most three molecules in its cell, on a flat face. So small a cell can space the heads unevenly, which overstates a layer's crowding. A real layer has disordered chains, domains and pinholes, and may rebuild the face, as thiolates do on Cu, Ag and Au by binding adatoms. The search started from the stated form of the head, with acidic protons free to move, so another form may be lower. No barrier to forming the layer, or to its falling apart, was calculated. The energies leave out the entropy that a gas loses on binding, and any solvent, so they don't by themselves say which density forms. ", "face": {"name": "bare tetragonal SrTiO₃(001), SrO-ended", "made": "The slab was cut from the bulk crystal, with 5 planes, of which the lowest 2 are held. Its back is bare and relaxed. It keeps the lattice constants of r²SCAN+rVV10, and was relaxed again in each layer's own cell.", "caveat": "This slab is the plain cut of the crystal's low-temperature form, and leaves out any reconstruction of the real face.", "known_error": "This slab is thin: with four more planes, one layer's change of work function grew by 0.29 eV (12%), and the energy moved by at most 0.05 eV (4%). "}, "molecule": {"formula": "C₆H₇N", "smiles": "Nc1ccccc1", "R": "phenyl"}, "equation": "R–NH₂ → RNH₂*", "notation": "* marks what is on the face, and a negative energy is downhill from the clean face and the gas. A tilt is from the face's normal, and the thickness runs from the clean face's highest atom to each molecule's highest, both other than H, and is averaged over the cell's molecules. The change of work function is that of the vacuum level over the face, against that under the slab. It leaves out band bending.", "layers": [{"molecules_per_nm²": 4.95, "area_per_molecule_Å²": 20.2, "molecules_in_the_cell": 3, "k_points": "3×2", "energy_of_the_equation_per_molecule_eV": {"rev-vdW-DF2": -0.99, "r²SCAN+rVV10": -1.12, "optB88-vdW": -1.21, "BEEF-vdW": -0.67}, "energy_per_area_in_rev-vdW-DF2_eV_per_nm²": -4.9, "change_of_work_function_eV": {"rev-vdW-DF2": 1.6, "r²SCAN+rVV10": 1.74, "optB88-vdW": 1.61, "BEEF-vdW": 1.67}, "tilt_of_each_tail_degrees": [34, 43, 17], "thickness_Å": 5.9, "each_molecule's_bonds_to_the_face_Å": ["N–Sr 2.64", "N–Sr 2.85", "N–Sr 2.82"], "packings_relaxed_with_the_potential": 236, "DFT's_other_packings_above_it_eV_per_molecule": [0.0, 0.01], "doubts": ["Some of these results are doubtful; see the notes after them."], "notes_on_the_results": {"doubts": ["Protons moved as it relaxed. In each cell the molecules have given 1 to the face, where by the equation they give none. The values are of the relaxed structure."]}}, {"molecules_per_nm²": 3.3, "area_per_molecule_Å²": 30.3, "molecules_in_the_cell": 1, "k_points": "3×3", "energy_of_the_equation_per_molecule_eV": {"rev-vdW-DF2": -1.08, "r²SCAN+rVV10": -1.18, "optB88-vdW": -1.27, "BEEF-vdW": -0.85}, "energy_per_area_in_rev-vdW-DF2_eV_per_nm²": -3.6, "change_of_work_function_eV": {"rev-vdW-DF2": 0.27, "r²SCAN+rVV10": 0.35, "optB88-vdW": 0.27, "BEEF-vdW": 0.26}, "tilt_of_each_tail_degrees": [55], "thickness_Å": 5.0, "each_molecule's_bonds_to_the_face_Å": ["N–Sr 2.82, C–Sr 3.25"], "packings_relaxed_with_the_potential": 177, "DFT's_other_packings_above_it_eV_per_molecule": [0.04, 0.1]}, {"molecules_per_nm²": 2.2, "area_per_molecule_Å²": 45.4, "molecules_in_the_cell": 2, "k_points": "2×2", "energy_of_the_equation_per_molecule_eV": {"rev-vdW-DF2": -1.17, "r²SCAN+rVV10": -1.32, "optB88-vdW": -1.37, "BEEF-vdW": -0.97}, "energy_per_area_in_rev-vdW-DF2_eV_per_nm²": -2.6, "change_of_work_function_eV": {"rev-vdW-DF2": 0.94, "r²SCAN+rVV10": 1.04, "optB88-vdW": 0.95, "BEEF-vdW": 0.99}, "tilt_of_each_tail_degrees": [58, 87], "thickness_Å": 3.9, "each_molecule's_bonds_to_the_face_Å": ["N–Sr 2.62, C–Sr 3.15", "N–Sr 2.90, C–Sr 3.16, C–Sr 3.20"], "packings_relaxed_with_the_potential": 236, "DFT's_other_packings_above_it_eV_per_molecule": [0.0, 0.01, 0.19, 0.21], "doubts": ["Some of these results are doubtful; see the notes after them."], "notes_on_the_results": {"doubts": ["Protons moved as it relaxed. In each cell the molecules have given 1 to the face, where by the equation they give none. The values are of the relaxed structure."]}}], "between_the_densities": {"molecules_per_nm²_with_the_lowest_energy_per_molecule": {"rev-vdW-DF2": 2.2, "r²SCAN+rVV10": 2.2, "optB88-vdW": 2.2, "BEEF-vdW": 2.2}, "one_density_is_within_0.05_eV_of_the_lowest_in_every_method": true, "energy_of_each_added_molecule_eV": {"from 2.20 to 3.30 per nm²": {"rev-vdW-DF2": -0.9, "r²SCAN+rVV10": -0.9, "optB88-vdW": -1.1, "BEEF-vdW": -0.6}, "from 3.30 to 4.95 per nm²": {"rev-vdW-DF2": -0.8, "r²SCAN+rVV10": -1.0, "optB88-vdW": -1.1, "BEEF-vdW": -0.3}}, "note": "An added molecule's energy is a small difference between two layers, which magnifies their errors several times."}, "structure_of_one_layer": {"molecules_per_nm²": 4.95, "cell_Å": [[5.502, 0.0, 0.0], [0.0, 11.005, 0.0], [0.0, 0.0, 36.0]], "atoms_Å": ["Sr 2.75 0.00 1.19 held", "Sr 5.50 2.75 1.19 held", "O 5.50 0.00 1.00 held", "O 2.75 2.75 1.00 held", "Ti 2.75 2.75 2.92 held", "Ti 5.50 0.00 2.92 held", "O 1.31 1.44 2.95 held", "O 4.19 4.06 2.96 held", "O 4.06 1.31 2.96 held", "O 1.44 4.19 2.95 held", "Sr 5.50 2.76 4.96", "Sr 2.76 0.05 4.97", "O 2.76 2.76 4.93", "O -0.03 -0.04 4.95", "Ti 5.51 0.03 6.98", "Ti 2.76 2.78 6.96", "O 3.99 4.28 6.91", "O 1.50 1.26 6.88", "O 1.24 4.00 6.90", "O 4.25 1.51 6.93", "Sr 2.76 0.14 8.82", "Sr 5.54 2.80 8.81", "O 5.57 0.01 8.88", "O 2.75 2.77 8.86", "Sr 2.75 5.50 1.19 held", "Sr 5.50 8.26 1.19 held", "O 5.50 5.50 1.00 held", "O 2.75 8.25 1.00 held", "Ti 2.75 8.26 2.92 held", "Ti 5.50 5.50 2.92 held", "O 1.31 6.94 2.95 held", "O 4.19 9.57 2.96 held", "O 4.06 6.82 2.96 held", "O 1.44 9.69 2.95 held", "Sr 5.50 8.25 4.95", "Sr 2.74 5.46 4.95", "O 2.77 8.28 4.96", "O -0.01 5.52 4.94", "Ti 5.50 5.52 6.97", "Ti 2.73 8.26 6.85", "O 3.95 9.74 7.05", "O 1.52 6.74 6.89", "O 1.23 9.47 6.93", "O 4.26 7.04 6.96", "Sr 2.70 5.46 8.81", "Sr 5.47 8.32 8.77", "O 5.55 5.48 8.89", "O 2.58 8.03 8.99", "N 3.44 9.69 10.92", "C 2.70 9.59 12.08", "C 1.44 8.94 12.09", "C 0.68 8.82 13.26", "C 1.14 9.34 14.47", "C 2.38 9.99 14.48", "C 3.13 10.12 13.32", "H 4.37 10.07 11.15", "H 2.92 8.63 9.75", "H 1.09 8.44 11.18", "H -0.28 8.30 13.22", "H 0.54 9.23 15.37", "H 2.77 10.40 15.42", "H 4.09 10.63 13.37", "N 0.54 1.44 11.27", "C -0.34 1.82 12.32", "C -1.58 2.40 12.02", "C -2.41 2.83 13.05", "C -2.03 2.69 14.38", "C -0.80 2.11 14.68", "C 0.04 1.67 13.66", "H 1.42 1.08 11.66", "H 0.17 0.72 10.61", "H -1.91 2.54 10.98", "H -3.37 3.30 12.80", "H -2.69 3.04 15.18", "H -0.49 1.98 15.72", "H 0.99 1.19 13.90", "N 3.94 6.19 11.25", "C 4.30 5.99 12.60", "C 5.50 5.35 12.94", "C 5.87 5.21 14.27", "C 5.06 5.71 15.29", "C 3.86 6.34 14.96", "C 3.47 6.47 13.63", "H 3.56 7.13 11.10", "H 4.72 6.00 10.59", "H 6.16 4.99 12.14", "H 6.82 4.72 14.51", "H 5.37 5.61 16.33", "H 3.21 6.74 15.74", "H 2.54 6.98 13.38"]}, "run_times": ["rev-vdW-DF2 relaxation of a molecule in VASP, with the learned potential PET-MAD-S choosing the steps (14 atoms): 173 s on 32 vCPUs (AMD EPYC).", "single points of a molecule in VASP, in rev-vdW-DF2, optB88-vdW, BEEF-vdW (14 atoms): 214 s on 32 vCPUs (AMD EPYC).", "single points of a molecule in VASP, in r²SCAN+rVV10 (14 atoms): 139 s on 32 vCPUs (AMD EPYC).", "search over packings with the learned potential PET-MAD-S and D3, 12 runs (78 to 100 atoms): 400 to 867 s each on 32 vCPUs (AMD EPYC, Intel Xeon).", "rev-vdW-DF2 relaxation in VASP, with the learned potential PET-MAD-S choosing the steps, 10 runs (72 to 100 atoms): 500 to 3,362 s each on 32 vCPUs (AMD EPYC, Intel Xeon).", "rev-vdW-DF2 relaxation in VASP, with the learned potential PET-MAD-S choosing the steps, 7 runs (24 to 48 atoms): 313 to 1,018 s each on 16 vCPUs (AMD EPYC, Intel Xeon).", "single points in VASP, in rev-vdW-DF2, optB88-vdW, BEEF-vdW, 3 runs (72 to 100 atoms): 1,449 to 1,894 s each on 32 vCPUs (AMD EPYC).", "single points in VASP, in r²SCAN+rVV10, 6 runs (24 to 100 atoms): 366 to 2,152 s each on 32 vCPUs (AMD EPYC, Intel Xeon).", "single points in VASP, in rev-vdW-DF2, with spin, 2 runs (90 to 100 atoms): 606 to 1,580 s each on 32 vCPUs (AMD EPYC, Intel Xeon).", "single points in VASP, in rev-vdW-DF2, optB88-vdW, BEEF-vdW, 3 runs (24 to 48 atoms): 589 to 1,361 s each on 16 vCPUs (AMD EPYC, Intel Xeon).", "search over packings with the learned potential PET-MAD-S and D3, 6 runs (34 to 38 atoms): 114 to 274 s each on 16 vCPUs (AMD EPYC, Intel Xeon).", "single points in VASP, in rev-vdW-DF2, with spin (38 atoms): 381 s on 16 vCPUs (Intel Xeon)."]}